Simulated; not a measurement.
{"property": "cleavage with guests", "host": "Cu", "host_structure": "fcc", "plane": "(1 1 1)", "guest": "Cr on Cu sites", "coverage": "4.52 per nm², which is 1 in 4 of the plane's own cells", "series": ["The cleavage of fcc Cu on (1 1 1), with guests on Cu sites, 1 in 4 cells", "The cleavage of fcc Cu on (1 1 1), with Cr on Cu sites"], "definition": "The guests lie in an ordered sheet at the cut. The work of separation is the energy to part the crystal at a cut, per unit area, and so is the sum of the two new faces' energies. The rigid one moves the two sides apart with no atom relaxed, and the traction is its slope with the opening. The relaxed work's change for each guest is the guest's energy on the new face less that in the crystal, which is the segregation energy in Rice and Wang's theory of embrittlement. A negative one weakens the crystal. The number of guests is fixed, as in a fast fracture, and every cell is neutral. The relaxed work takes them from their lowest form in the crystal to their lowest on a face, and the rigid one parts the crystal as it has relaxed around them. The rigid values are those of one cut. The cut one layer further along, or one that leaves the guests on the other half, can be weaker. Other defects of the same atoms in the crystal, such as an interstitial guest beside a vacancy, weren't searched, and may be lower. The z axis is the plane's normal, so a slab's upper face is (1 1 1).", "method": "r²SCAN in VASP 6.6.1 (a patched build), on 28 sites that are 14.4 Å thick, in a cell of 5.05 × 5.05 Å at 60°, with about 12.5 Å of vacuum once they're apart. The learned potential PET-MAD ranked the plane's cuts, of which r²SCAN's lowest was taken, and searched the clean faces for a reconstruction in this cell. It then relaxed the guest from the faces' outermost Cu sites, and from each sort of Cu site in the crystal, in 22 relaxations. r²SCAN relaxed the lowest forms, and every value and structure here is DFT's. In the crystal the plane's lattice and the cell's lean were held, and its height relaxed on the coarser mesh, so the traction at no opening isn't quite zero. The guest started from 10.5 and 3.5 μB, which VASP spreads over all its valence electrons, so that its d shell gets under half. Proposed forms in which a layer peels off, or a whole dense plane of a clean face slides onto other sites, were left out, since in a metastable crystal they begin another phase. The slab's middle, with 4 of its atoms, was held as in the crystal. The rest was relaxed on 36 k-points, and the energy is on 108 k-points, with Methfessel–Paxton smearing of 0.3 eV and, where its faces differ, a dipole correction. A relaxation had that only if the slab has a gap and its two vacuum levels differ by over 1 eV. The closed cell has the same points in the plane, and its cut was opened by lengthening its third vector, with fewer points along that as it opens, which can move the curve's tail by up to 3% of the work. All values are from plane waves to 600 eV and the PAW datasets Cu_GW and Cr_sv_GW. Stresses were corrected for the basis's Pulay stress. The clean cells were run without spin. PBEsol, RPBE and r²SCAN+rVV10 repeated the key energies, and the traction at r²SCAN's peak, as single points on its structures, strained to their own lattices, but for r²SCAN+rVV10, which is on r²SCAN's. The other functionals had the starting moments of r²SCAN's magnetic states, and tried no others. Bader's charges are from critic2. Neighbours are listed out to 3.08 Å, or to 1.22 times the nearest one's distance if that is more, and gaps are those on the k-mesh. There is no spin–orbit coupling, zero-point motion or temperature.", "known_errors": "On the cases calculated so far, the main method missed its check against published measurements, most of them taken from abstracts or at second hand: against solutes' measured enthalpies of segregation to elements' surfaces, the sign was right in 63 of 69. The size was off by 85% (0.33 eV) at the median of 30, and typically 1.7 times the measured one, and the order was right in 87% of the pairs whose measurements differ by over 30%. In a few tests, a finer k-mesh, a thicker slab or single points in a second code, our DFT code, moved a guest's change in the relaxed work by about 0.01 eV, or under 1% of its cell's work. A harder search of 9 random cases moved none by over 0.01 eV. Those forms are included, but a face, or a guest on a site, may have a lower one too. The changes in the rigid work and the traction depend far more on the guest's form, and on how it lies to the cut: with N in AlN, two equally low forms give the first as 0.0 and −1.0 eV. ", "change_in_the_relaxed_work_eV_per_guest": {"r2SCAN": -0.08, "PBEsol": 0.09, "RPBE": 0.11, "r2SCAN+rVV10": -0.09}, "agreement_on_that_change": "The methods disagree on the sign. They span 0.2 eV, or 216% of their mean size.", "change_in_the_relaxed_work_percent": {"r2SCAN": -1.8, "PBEsol": 1.9, "RPBE": 3.3, "r2SCAN+rVV10": -1.8}, "change_in_the_rigid_work_eV_per_guest": {"r2SCAN": -0.01, "PBEsol": 0.11, "RPBE": 0.12, "r2SCAN+rVV10": -0.02}, "change_in_the_peak_traction_percent": {"r2SCAN": -0.8, "PBEsol": 1.7, "RPBE": 1.8, "r2SCAN+rVV10": -0.8}, "agreement_on_the_traction's_change": "A method is within 1.5 percentage points of zero, so the sign is unsure. The methods span 2.6 percentage points, or 204% of their mean size.", "relaxed_work_of_separation_J_per_m2": {"with_guests": {"r2SCAN": 3.09, "PBEsol": 3.35, "RPBE": 2.3, "r2SCAN+rVV10": 3.66}, "clean": {"r2SCAN": 3.14, "PBEsol": 3.29, "RPBE": 2.22, "r2SCAN+rVV10": 3.72}}, "peak_traction_GPa": {"with_guests": {"r2SCAN": 22.1, "PBEsol": 24.1, "RPBE": 17.6, "r2SCAN+rVV10": 23.9}, "clean": {"r2SCAN": 22.2, "PBEsol": 23.7, "RPBE": 17.3, "r2SCAN+rVV10": 24.0}}, "cut": {"bonds_broken_in_the_cell": "12 Cu–Cu of 2.53 Å", "outermost_atoms": "4 Cu on both faces", "gap_between_its_atomic_planes_ang": 2.06}, "perfect_crystal_r2SCAN": {"space_group": "Fm-3m (225)", "conventional_cell_to_which_the_indices_refer": {"a_ang": 3.573}, "atoms": [{"element": "Cu", "neighbours_ang": "12 Cu at 2.527", "bader_charge_e": 0.0}]}, "guest_in_the_crystal_r2SCAN": {"distance_from_the_cut's_middle_ang": 1.06, "neighbours_ang": "6 Cu at 2.527, 6 Cu at 2.582", "bader_charge_e": 0.73, "moment_muB": 3.21, "expansion_along_the_normal_ang": 0.1, "starts_on_the_coarser_mesh": [{"start": "one of the search's, from 10.5 μB on the guest", "ended": "as the one given"}, {"start": "one of the search's, from 3.5 μB on the guest", "energy_eV": 0.0}], "structure": {"cell_ang": [[5.053, 0.0, 0.0], [2.527, 4.376, 0.0], [-2.527, -1.459, 14.546]], "atoms_ang": ["Cu 1.263 0.729 1.041", "Cu 2.524 1.457 3.135", "Cu 3.790 2.188 5.198", "Cu 5.052 2.917 7.264", "Cu 6.317 3.647 9.312", "Cu 7.570 4.371 11.385", "Cu 2.517 2.923 1.083", "Cu 3.790 3.651 3.135", "Cu 5.052 4.377 5.204", "Cu 6.317 5.108 7.264", "Cu 7.577 5.837 9.333", "Cu 8.844 6.576 11.385", "Cu 10.107 7.294 13.507", "Cu 3.790 0.718 1.083", "Cu 5.057 1.457 3.135", "Cu 6.317 2.186 5.204", "Cu 7.582 2.917 7.264", "Cu 8.844 3.643 9.333", "Cu 10.117 4.371 11.385", "Cu 11.370 5.106 13.507", "Cu 5.064 2.923 1.083", "Cu 6.317 3.647 3.156", "Cu 7.582 4.377 5.204", "Cu 8.844 5.106 7.270", "Cu 10.110 5.837 9.333", "Cu 11.370 6.565 11.427", "Cu 12.634 7.294 13.507", "Cr 8.844 5.106 13.507"]}}, "guest_on_a_face_r2SCAN": {"face": "upper", "height_over_the_host's_outermost_atom_ang": 0.26, "neighbours_ang": "6 Cu at 2.540, 3 Cu at 2.712", "bader_charge_e": 0.66, "moment_muB": 3.46, "work_function_eV": {"upper_face": 4.64, "lower_face": 4.85}, "moment_muB_per_cell": 4.36, "starts_on_the_coarser_mesh": [{"start": "one of the search's, from 10.5 μB on the guest", "ended": "as the one given"}, {"start": "one of the search's, from 3.5 μB on the guest", "energy_eV": 0.0}], "structure": {"cell_ang": [[5.053, 0.0, 0.0], [2.527, 4.376, 0.0], [0.0, 0.0, 24.9]], "atoms_ang": ["Cu 1.263 0.729 6.292", "Cu 2.526 1.458 8.335", "Cu 3.790 2.188 10.384", "Cu 5.053 2.917 12.439", "Cu 6.317 3.646 14.499", "Cu 7.588 4.381 16.553", "Cu 2.527 2.917 6.291", "Cu 3.790 3.647 8.335", "Cu 5.053 4.376 10.384", "Cu 6.317 5.105 12.439", "Cu 7.579 5.835 14.495", "Cu 8.843 6.555 16.553", "Cu 10.108 7.293 18.588", "Cu 3.790 0.729 6.291", "Cu 5.053 1.458 8.335", "Cu 6.317 2.187 10.384", "Cu 7.580 2.917 12.439", "Cu 8.843 3.645 14.495", "Cu 10.099 4.381 16.553", "Cu 11.370 5.106 18.588", "Cu 5.053 2.917 6.291", "Cu 6.317 3.646 8.336", "Cu 7.580 4.376 10.384", "Cu 8.843 5.105 12.439", "Cu 10.108 5.835 14.495", "Cu 11.370 6.564 16.550", "Cu 12.632 7.293 18.588", "Cr 8.843 5.105 18.845"]}}, "clean_slab_r2SCAN": {"work_function_eV": 4.85, "largest_move_from_the_crystal's_sites_ang": 0.03}, "rigid_opening_with_guests_r2SCAN": {"columns": ["opening_ang", "energy_J_per_m2", "traction_GPa", "largest_moment_muB"], "rows": ["0 | 0.0 | 0.35 | 3.21", "0.25 | 0.275 | 18.3 | 3.28", "0.45 | 0.689 | 21.9 | 3.32", "0.5 | 0.799 | 22.1 | 3.33", "0.65 | 1.123 | 21.2 | 3.35", "0.9 | 1.611 | 17.8 | 3.37", "1.4 | 2.313 | 10.7 | 3.39", "2.2 | 2.865 | 4.14 | 3.4", "apart | 3.144 | – | 3.4"]}, "rigid_opening_clean_r2SCAN": {"columns": ["opening_ang", "energy_J_per_m2", "traction_GPa"], "rows": ["0 | 0.0 | -0.19", "0.25 | 0.274 | 18.7", "0.45 | 0.694 | 22.2", "0.65 | 1.133 | 21.2", "0.9 | 1.622 | 17.8", "1.4 | 2.318 | 10.5", "2.2 | 2.866 | 4.09", "apart | 3.148 | –"]}, "run_times": ["r²SCAN relaxation of the crystal, in VASP (1 atoms): 227 s on 16 vCPUs (AMD EPYC).", "a search of cuts and their faces on the learned potential PET-MAD (7 atoms): 66 s on 16 vCPUs (Intel Xeon).", "r²SCAN relaxation of a slab, in VASP (7 atoms): 104 s on 16 vCPUs (AMD EPYC).", "r²SCAN relaxation of a slab, from a shake, in VASP (7 atoms): 236 s on 16 vCPUs (AMD EPYC).", "a search of faces in a wider cell on the learned potential PET-MAD (28 atoms): 185 s on 16 vCPUs (AMD EPYC).", "r²SCAN relaxation of a slab, in VASP, 3 runs (28 atoms): 208 to 1,292 s each on 32 vCPUs (AMD EPYC, Intel Xeon).", "r²SCAN relaxation of a slab, from a shake, in VASP (28 atoms): 1,334 s on 32 vCPUs (AMD EPYC).", "a search of a guest's sites on the learned potential PET-MAD (28 atoms): 117 s on 16 vCPUs (AMD EPYC).", "r²SCAN single point of the closed cell, in VASP, 3 runs (28 atoms): 262 to 1,754 s each on 32 vCPUs (AMD EPYC, Intel Xeon).", "r²SCAN single point of a slab, in VASP, 4 runs (28 atoms): 342 to 1,379 s each on 32 vCPUs (AMD EPYC).", "r²SCAN single point of a partly opened cut, in VASP, 13 runs (28 atoms): 322 to 1,456 s each on 32 vCPUs (AMD EPYC, Intel Xeon).", "PBEsol relaxation of the crystal, in VASP (1 atoms): 38 s on 16 vCPUs (AMD EPYC).", "PBEsol single point of the closed cell, in VASP, 2 runs (28 atoms): 480 to 1,325 s each on 32 vCPUs (AMD EPYC).", "PBEsol single point of a slab, in VASP, 4 runs (28 atoms): 281 to 725 s each on 32 vCPUs (AMD EPYC, Intel Xeon).", "PBEsol single point of a partly opened cut, in VASP, 2 runs (28 atoms): 206 to 825 s each on 32 vCPUs (AMD EPYC).", "RPBE relaxation of the crystal, in VASP (1 atoms): 43 s on 16 vCPUs (AMD EPYC).", "RPBE single point of the closed cell, in VASP, 2 runs (28 atoms): 441 to 1,194 s each on 32 vCPUs (AMD EPYC).", "RPBE single point of a slab, in VASP, 4 runs (28 atoms): 289 to 955 s each on 32 vCPUs (AMD EPYC).", "RPBE single point of a partly opened cut, in VASP, 2 runs (28 atoms): 268 to 846 s each on 32 vCPUs (AMD EPYC, Intel Xeon).", "r²SCAN+rVV10 single point of the closed cell, in VASP, 2 runs (28 atoms): 982 to 1,447 s each on 32 vCPUs (AMD EPYC).", "r²SCAN+rVV10 single point of a slab, in VASP, 4 runs (28 atoms): 476 to 1,227 s each on 32 vCPUs (AMD EPYC, Intel Xeon).", "r²SCAN+rVV10 single point of a partly opened cut, in VASP, 2 runs (28 atoms): 475 to 1,417 s each on 32 vCPUs (AMD EPYC).", "r²SCAN relaxation of the crystal with its guest, in VASP, 2 runs (28 atoms): 649 to 655 s each on 32 vCPUs (AMD EPYC, Intel Xeon)."]}